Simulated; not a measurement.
{"formula": "CaTi4Te8", "space_group": "R-3m", "property": "Bader charges", "method": {"name": "r²SCAN+rVV10, with Bader's analysis of the density", "program": "our DFT code", "known_error": "In our tests on over 100 crystals, our DFT code's and VASP's mean charges of an element differed by 0.01 e in the median, and by about 0.3 e at most, in perchlorates, where our DFT code's match a calculation with all the electrons."}, "notes": ["Sites are numbered by element in the order of the structure's list, and are given only where an element's atoms differ by 0.05 e or more.", "A Bader charge is not an oxidation state: in a salt it's usually smaller, and in an alloy it also counts how the atoms share the space.", "Our own script averages the atoms' charges, and gives any maximum of the density on a bond between two like atoms of a non-metal or metalloid to those atoms.", "Electrons between the atoms, as in an electride, count as an atom's unless the density has a maximum there.", "The values leave out spin–orbit coupling.", "The remaining notes are on the crystal's structure and ground state.", "r²SCAN+rVV10 can give a metal moments that are too large, or that the real one lacks, and can choose the wrong order."], "caution": "The crystal's structure or ground state is in some doubt; see the notes after the results.", "values": {"mean_charges_e": {"Ca": 1.45, "Ti": 1.47, "Te": -0.92}, "charges_of_unlike_sites_e": {"Te1": -0.82, "Te2": -0.95}, "mean_basin_volumes_Å3": {"Ca": 14.3, "Ti": 11.3, "Te": 40.6}}, "structure": {"cell": {"a": 7.739, "c": 22.229}, "sites": [["Ca", "3a", 0, 0, 0], ["Ti", "3b", 0, 0, 0.5], ["Ti", "9d", 0.5, 0, 0.5], ["Te", "6c", 0, 0, 0.2419], ["Te", "18h", 0.1632, 0.8368, 0.5752]], "relaxed_in": "r²SCAN+rVV10", "starting_structure": "a guess, made by putting other elements into another crystal's structure, and relaxing or resizing it with learned potentials"}, "ground_state": {"method": "r²SCAN+rVV10", "program": "our DFT code", "energy_above_hull_meV_per_atom": 56, "magnetic_order": "antiferromagnetic", "kind_of_order_is_decided_in_this_method": false}, "notes_on_the_results": {"notes": ["The remaining notes are on the crystal's structure and ground state.", "The magnetic order is undecided, since the lowest states are too close to rank with confidence."]}, "run_times": {"this_property": ["Our DFT code, r²SCAN+rVV10 single point with Bader charges (26 atoms, 200 k-points, spin-polarised): 2.0 min on 16 vCPUs (AMD EPYC)."]}}